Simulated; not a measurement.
{"formula": "Zr2PdAl3", "space_group": "R-3m", "property": "orbital make-up of the electronic states", "method": {"name": "r²SCAN, with Löwdin's projections of the states", "program": "our DFT code", "known_error": "In our tests on 61 crystals, our DFT code and VASP agreed within 0.05 eV on a centre and 1 point on a share nine times in ten, but another choice of orbitals often changes a share by 10 to 60% of itself, and typically moves a centre by 0.1 eV, or by 0.3 for an early metal's d and 0.7 for a metal's p."}, "notes": ["Our DFT code projects the states on free atoms' orbitals, made orthogonal by Löwdin's method, and our own script averages over energy, so counts and shares are approximate.", "A shell's centre is the mean energy of the middle 80% of its filled states, over all its element's atoms, and its marks are the means around their 10% and 90% points. Its count includes its share of the bonds, so a formally empty shell has one too.", "Energies are from the Fermi level, and states are counted down to −12 eV, or −17 for Zr 4d and Al 3p. A shell may have gaps between its marks, so its centre is a mean and needn't be a level. Weight in a distant band can pull a mark far out, and the centre too.", "Densities of states are of both spins, and are converged to about 5%, except beside narrow peaks and in dips. Those at the Fermi level are averaged over about 0.1 eV, so beside a steep edge they take in its tail.", "The rest of the states lies in shells that aren't named, such as most elements' outer s, or in no orbital, as between the atoms. Most metals' empty p shells aren't projected on, so their neighbours' counts and shares take in part of that weight.", "The remaining notes are on the crystal's structure and ground state.", "r²SCAN can give a metal moments that are too large, or that the real one lacks, and can choose the wrong order."], "values": {"filled_shells": {"Zr 4d": {"electrons_per_atom": 3.1, "centre_eV": -1.7, "lower_mark_eV": -4.8, "upper_mark_eV": -0.3}, "Pd 4d": {"electrons_per_atom": 9.3, "centre_eV": -3.88, "lower_mark_eV": -5.1, "upper_mark_eV": -2.1}, "Al 3p": {"electrons_per_atom": 2.3, "centre_eV": -3.22, "lower_mark_eV": -7.0, "upper_mark_eV": -0.8}}, "states_at_the_fermi_level_per_eV_per_atom": 0.51, "mean_states_per_eV_per_atom_in_ranges_from_the_fermi_level": {"−1.5 to 0 eV": 0.68, "−0.3 to 0 eV": 0.54, "0 to 0.3 eV": 0.56, "0 to 1.5 eV": 0.45}, "shares_at_the_fermi_level_percent": {"Zr 4d": 61, "Al 3p": 21, "Pd 4d": 8, "the rest": 10}, "states_at_the_fermi_level_per_eV_per_atom_of_its_element": {"Zr 4d": 0.94, "Pd 4d": 0.25, "Al 3p": 0.21}}, "structure": {"cell": {"a": 5.361, "c": 12.569}, "sites": [["Zr", "6c", 0, 0, 0.3775], ["Pd", "3a", 0, 0, 0], ["Al", "9d", 0.5, 0, 0.5]], "relaxed_in": "r²SCAN", "starting_structure": "a guess, made by putting other elements into another crystal's structure, and relaxing or resizing it with learned potentials"}, "ground_state": {"method": "r²SCAN", "program": "our DFT code", "energy_above_hull_meV_per_atom": 0, "magnetic_order": "ferromagnetic"}, "notes_on_the_results": {"notes": ["Within 1.5 eV of the Fermi level the density of states, per eV and atom and averaged over about 0.1 eV, is highest (0.81) at −0.75 eV. It stays above half of that from −2.53 to +1.08 eV, which reaches beyond those 1.5 eV. Within 1.5 eV of the Fermi level it is lowest (0.30) at +1.25 eV."]}, "run_times": {"this_property": ["Our DFT code, r²SCAN single point with density of states (6 atoms, 8×8×8 k-mesh, 15×15×15 k-mesh for the density of states, spin-polarised): 18 s on 16 vCPUs (AMD EPYC)."]}}